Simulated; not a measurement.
{"series": "Competing phases: perovskite SrTiO₃ with n times 1 Nd for Sr and 1 Al for Ti, with its cations in a quasi-random order, stress-free", "what_changes": "the share", "about": "These values are gathered from the members' own records, and the series may have further members that aren't given here. A pair of members is compared in the methods that have both. The methods disagree on it if two put it in opposite orders, each by more than any stated margin, and it's otherwise too close to tell if one is within that margin. Signs are counted likewise. A percentage is null where the mean size is within the margin. Agreement between methods doesn't show that they're right.", "quantities": [{"quantity": "its energy over the compounds into which it could split, in meV per formula unit", "methods_and_checks": ["DFT in VASP at 0 K, in small ordered cells, from structures that the learned potential PET-MAD proposed. Each functional has its own relaxations, but for HSE06, which is on the r²SCAN+rVV10 structures. For such cells it has no check against measurements. A doped cell is one arrangement in one shape of cell, either of which can decide the sign of a change."], "members": [{"member": "n = 1 in 8 formula units, Sr₇NdTi₇AlO₂₄", "r²SCAN+rVV10": 45.4, "PBEsol": 37.2, "LDA": 33.9, "HSE06": 48.4}, {"member": "n = 2 in 8 formula units, Sr₆Nd₂Ti₆Al₂O₂₄", "note": "As the cell repeats, its added Nd and Al atoms form endless rows of sites under 4 Å apart. ", "r²SCAN+rVV10": 67.3, "PBEsol": 54.3, "LDA": 48.7, "HSE06": 72.3}, {"member": "n = 3 in 8 formula units, Sr₅Nd₃Ti₅Al₃O₂₄", "note": "As the cell repeats, its added Nd and Al atoms form endless sheets of sites under 4 Å apart. ", "r²SCAN+rVV10": 79.8, "PBEsol": 65.2, "LDA": 58.7, "HSE06": 87.7}, {"member": "n = 4 in 8 formula units, Sr₄Nd₄Ti₄Al₄O₂₄", "note": "As the cell repeats, its added Nd and Al atoms form an endless network of sites under 4 Å apart. ", "r²SCAN+rVV10": 99.8, "PBEsol": 81.8, "LDA": 76.8, "HSE06": 106.9}, {"member": "n = 6 in 8 formula units, Sr₂Nd₆Ti₂Al₆O₂₄", "note": "As the cell repeats, its remaining Sr and Ti atoms form endless rows of sites under 4 Å apart. ", "r²SCAN+rVV10": 73.1, "PBEsol": 59.3, "LDA": 56.8, "HSE06": 74.3}], "agreement": {"margin": 1.5, "all methods": {"on_each_member's_sign": {"agree": 5, "disagree": 0}, "on_each_pair's_order": {"agree": 10, "disagree": 0}}, "PBEsol against r²SCAN+rVV10": {"on_each_member's_sign": {"agree": 5, "disagree": 0}, "on_each_pair's_order": {"agree": 10, "disagree": 0}, "mean_difference": -13.5, "mean_absolute_difference_as_percent_of_the_mean_size": 18.5, "mean_absolute_difference_in_changes_between_members_as_percent_of_their_mean_size": 17.5}, "LDA against r²SCAN+rVV10": {"on_each_member's_sign": {"agree": 5, "disagree": 0}, "on_each_pair's_order": {"agree": 10, "disagree": 0}, "mean_difference": -18.1, "mean_absolute_difference_as_percent_of_the_mean_size": 24.8, "mean_absolute_difference_in_changes_between_members_as_percent_of_their_mean_size": 22.9}, "HSE06 against r²SCAN+rVV10": {"on_each_member's_sign": {"agree": 5, "disagree": 0}, "on_each_pair's_order": {"agree": 10, "disagree": 0}, "mean_difference": 4.84, "mean_absolute_difference_as_percent_of_the_mean_size": 6.6, "mean_absolute_difference_in_changes_between_members_as_percent_of_their_mean_size": 14.4}}}]}